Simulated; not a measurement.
{"property": "nucleation of a metal on a surface: a small cluster, flat against heaped", "metal": "Rh", "atoms": 3, "substrate": "α-cristobalite SiO₂(101) with 4.9 single silanols per nm²", "series": ["Rh clusters on α-cristobalite SiO₂(101) with 4.9 single silanols per nm², by the number of atoms", "Clusters of 3 atoms on α-cristobalite SiO₂(101) with 4.9 single silanols per nm², by the metal", "Clusters of 3 Rh atoms, by the substrate"], "slab": "The slab was cut from the bulk crystal, with two sheets of tetrahedra. Its lowest layers are held at the bulk's places, and their cut bonds are capped with H. Its top was annealed with the learned potential PET-MAD-S 1.6, and r²SCAN+rVV10 then chose among several forms. Its cell has 112 atoms.", "method": "Plane-wave PAW DFT, with a dipole correction, a 2×2 k-mesh and 0.03 eV of Gaussian smearing, from which the energies are extrapolated to none. r²SCAN+rVV10 (cutoff 570 eV) chose the structures. PBEsol (510 eV) and rev-vdW-DF2 (510 eV) relaxed those again wherever they give a value, with no wider search. All are on r²SCAN+rVV10's lattice. In the DFT code each final energy had a search for lower electronic states with collinear spins, which doesn't try every magnetic order. There is no spin–orbit, zero-point or thermal term, and no vibrations were calculated. The free atom is in each method's lowest state, which needn't be the real atom's.", "search": "The learned potentials PET-MAD-S v1.6.0 and PET-OMat-S v1.0.0 (with D3) and a third one relaxed 370 random, grown and altered starts, and any that split or came within 4.3 Å of its periodic image was dropped. r²SCAN+rVV10 at 450 eV on a 1×1 k-mesh shifted off Γ began to relax 21 of their low structures, and went on with 9, of which 4 had the full settings. A potential also chose some of the relaxations' steps, but every structure here ends on DFT's own forces (at most 0.06 eV/Å, or 0.08 in the other relaxed methods).", "definitions": "A cluster is heaped if an atom sits on top of others, or stands over 1.2 Å above one and clearly further from the slab, so an upright one counts. Any other is called flat, and can be tilted, puckered or even three-dimensional. Either may be a saddle. One under which a bond of the slab has parted counts apart, as reacted. Reactions, alloying and defects weren't searched for. But for their difference, the energies are of the lower of flat and heaped, and a positive binding is a gain.", "known_errors": "This method missed our own marks against measurements. In r²SCAN+rVV10, dimers' binding on metals had a median error of 47% (0.09 eV; always guessing the measured median gives 34%), too strong in 6 of 14, with the right sign in 10 of 11 changes over 0.1 eV. Lone atoms' binding, nearly all on metals, had a median error of 26% (0.53 eV; always guessing the measured median gives 15%), too strong in 21 of 26, with the right sign in 48 of 62 changes over 0.1 eV. Whether the flat cluster of six is the lower gave the observed wetting in 50 of 59 pairs, and wrongly said 'wets' in 9 and 'does not wet' in 0, while guessing that metals alone are wetted gets 50. No nitride, silica or passivated face was among these. A search of twice the effort from another seed, on 25 random pairs of this sort, ended over 0.1 eV lower for 8 of 129 structures and as much higher for 1 (by at most 1.2 eV, or 11% of that one's binding against free atoms). It found 6 forms that the first hadn't, and missed 3. With a denser mesh (and a metal one layer thicker) or a wider sheet, the binding per atom of 12 clusters of four against free atoms moved by at most 0.09 eV (2%). Heaped less flat moved by at most 0.11 eV (10% of its mean size), but for one case whose new search missed the lowest heap, by 2.0 eV.", "doubts": ["Some of these results are doubtful; see the notes after them."], "note": "Its flat form's atoms differ in height by 1.6 Å, so that form isn't a level layer.", "energies_eV": {"heaped less flat, for the whole cluster (positive if flat is lower)": {"r²SCAN+rVV10": -0.21, "PBEsol": -0.21, "rev-vdW-DF2": -0.24}, "binding per atom, against lone adatoms": {"r²SCAN+rVV10": 1.21, "PBEsol": 1.29, "rev-vdW-DF2": 1.39}, "binding of the last atom, against a lone adatom": {"r²SCAN+rVV10": 2.3, "rev-vdW-DF2": 2.56}, "energy per atom over the bulk metal": {"r²SCAN+rVV10": 3.31, "PBEsol": 3.54, "rev-vdW-DF2": 3.29}, "binding per atom, against free atoms": {"r²SCAN+rVV10": 2.48, "PBEsol": 3.13, "rev-vdW-DF2": 2.82}}, "agreement_on_the_sign": {"heaped less flat, for the whole cluster (positive if flat is lower)": "all 3 methods agree", "binding per atom, against lone adatoms": "all 3 methods agree"}, "reacted_over_the_lowest_intact_in_r²SCAN+rVV10_eV": -0.62, "structures_in_r²SCAN+rVV10": {"surface_cell_ang": [[12.86, 0.0], [-2.05, 12.69]], "flat": {"shape": "planar", "raised_atoms": 0, "distances_between_neighbours_ang": [2.34, 2.35, 2.39], "each_atom's_nearest_in_the_slab_ang": ["O 2.27, O 2.59", "O 2.42", "H 2.26"], "heights_over_the_clean_slab's_highest_atom_but_H_ang": [0.8, 0.82, 2.35], "largest_move_of_a_slab_atom_but_H_ang": 1.38, "bader_charge_e": 0.1, "atoms'_Hirshfeld_moments_muB": [0.9, 1.0, 1.1], "moment_of_the_cell_muB": 3.0, "highest_filled_and_lowest_empty_level_on_the_mesh_from_the_vacuum_eV": [-4.19, -3.34], "binding_within_the_cluster_lifted_off_and_frozen_eV": 5.63, "binding_of_that_frozen_cluster_to_the_slab_eV": 1.59, "distance_to_its_periodic_image_ang": 10.9, "atoms_from_its_middle_ang": ["Rh 0.03 1.27 -0.53", "Rh -0.84 -0.95 -0.50", "Rh 0.81 -0.32 1.03"], "nearest_slab_atoms_ang": ["H 1.93 -0.52 -0.92", "O -1.34 2.68 -1.66", "O -1.80 -1.69 -2.60", "O 1.89 2.92 -1.22", "H 2.52 2.29 -0.85", "H -1.32 3.60 -1.38", "Si -1.18 -0.56 -3.62", "O 0.36 -0.21 -3.35", "O 2.54 -0.58 -1.73"]}, "heaped": {"shape": "planar", "raised_atoms": 1, "distances_between_neighbours_ang": [2.34, 2.34, 2.38], "each_atom's_nearest_in_the_slab_ang": ["O 2.25", "O 2.34", "H 2.39"], "heights_over_the_clean_slab's_highest_atom_but_H_ang": [1.08, 0.76, 2.47], "largest_move_of_a_slab_atom_but_H_ang": 0.3, "bader_charge_e": 0.09, "atoms'_Hirshfeld_moments_muB": [0.9, 0.9, 1.1], "moment_of_the_cell_muB": 3.0, "highest_filled_and_lowest_empty_level_on_the_mesh_from_the_vacuum_eV": [-4.44, -3.68], "binding_within_the_cluster_lifted_off_and_frozen_eV": 5.62, "binding_of_that_frozen_cluster_to_the_slab_eV": 1.82, "distance_to_its_periodic_image_ang": 10.7, "atoms_from_its_middle_ang": ["Rh 1.32 0.02 -0.35", "Rh -0.90 -0.77 -0.68", "Rh -0.42 0.75 1.03"], "nearest_slab_atoms_ang": ["O 2.96 -0.74 -1.70", "O -1.34 -1.74 -2.76", "H -0.71 1.94 -1.03", "H 1.80 2.46 -1.10", "H 3.88 -0.58 -1.43", "Si -0.26 -1.00 -3.76", "O -0.13 0.58 -3.54", "O 2.64 2.89 -1.33", "O -2.85 -3.39 -1.35", "O -0.77 2.57 -1.80"]}, "reacted": {"shape": "planar", "distances_between_neighbours_ang": [2.35, 2.41, 2.46], "each_atom's_nearest_in_the_slab_ang": ["O 2.18, H 2.46", "H 1.87, O 2.17, O 2.28", "H 1.67, O 2.36"], "heights_over_the_clean_slab's_highest_atom_but_H_ang": [1.05, 0.7, 0.68], "slab_bonds_parted": {"H–O": 1}, "largest_move_of_a_slab_atom_but_H_ang": 0.38, "bader_charge_e": 0.87, "atoms'_Hirshfeld_moments_muB": [1.1, 1.0, 0.9], "moment_of_the_cell_muB": 3.0, "highest_filled_and_lowest_empty_level_on_the_mesh_from_the_vacuum_eV": [-4.71, -3.88], "distance_to_its_periodic_image_ang": 10.5, "atoms_from_its_middle_ang": ["Rh -0.98 0.91 0.24", "Rh 1.31 0.46 -0.11", "Rh -0.33 -1.38 -0.13"], "nearest_slab_atoms_ang": ["H 0.65 -0.81 1.10", "O 1.89 2.39 -0.93", "O -0.79 2.52 -1.23", "O 2.90 -0.78 -1.17", "O -1.50 -1.95 -2.10", "H 0.23 2.59 -1.10", "H 3.84 -0.69 -0.92", "Si -0.47 -1.17 -3.12", "Si -1.20 1.80 -2.66", "O 1.01 -1.78 -2.86", "O -0.40 0.43 -2.96"]}}, "lone_adatom": {"binding_against_the_free_atom_eV": {"r²SCAN+rVV10": 1.27, "PBEsol": 1.84, "rev-vdW-DF2": 1.43}, "in_r²SCAN+rVV10": {"each_atom's_nearest_in_the_slab_ang": ["H 1.94, O 2.20, O 2.29, O 2.39"], "heights_over_the_clean_slab's_highest_atom_but_H_ang": [0.27], "largest_move_of_a_slab_atom_but_H_ang": 0.42, "bader_charge_e": 0.1, "atoms'_Hirshfeld_moments_muB": [1.0], "moment_of_the_cell_muB": 1.0, "highest_filled_and_lowest_empty_level_on_the_mesh_from_the_vacuum_eV": [-3.92, -2.16]}}, "free_atom's_unpaired_electrons": {"r²SCAN+rVV10": 3.0, "PBEsol": 3.0, "rev-vdW-DF2": 3.0, "HSE06+D3(BJ)": 3.0}, "bulk_metal_cohesive_energy_eV": {"r²SCAN+rVV10": 5.79, "PBEsol": 6.67, "rev-vdW-DF2": 6.11}, "clean_slab_in_r²SCAN+rVV10": {"band_edges_from_the_vacuum_on_a_2x2_mesh_through_Gamma_eV": [-8.31, -1.59]}, "other_runs": "Those of the lone adatom, the clean slab and the other references are in this pair's record of two atoms, and each smaller cluster's in its own.", "notes_on_the_results": {"doubts": ["Under the lone adatom, a slab atom over 4.5 Å away moved by 1.4 Å, so its energy may include a change of the surface itself.", "Under the flat cluster, a slab atom over 4.5 Å away moved by 1.4 Å, so its energy may include a change of the surface itself.", "The lone adatom is only metastable. A separate search found one that stretches or opens a bond of the surface, and is more strongly bound by 0.80 eV in PBEsol (30% of its binding), 0.88 eV in rev-vdW-DF2 (38% of its binding) and 0.94 eV in r²SCAN+rVV10 (42% of its binding).", "With 2 and 3 Rh a reacted structure lies lower in r²SCAN+rVV10, so the intact ones that the energies use are only metastable."]}, "run_times": ["relaxations with a learned potential, and not DFT, 4 runs (115 atoms): 1 to 26 s each on one shared H100.", "search for a cluster's structures on the learned potential PET-MAD-S v1.6.0 (115 atoms): 799 s on 8 vCPUs (Intel Xeon).", "search for a cluster's structures on the learned potential PET-OMat-S v1.0.0 (115 atoms): 911 s on 8 vCPUs (Intel Xeon).", "r²SCAN+rVV10 points of a first look at a cluster, in the DFT code, 12 runs (115 atoms): 177 to 571 s each on 8 vCPUs (AMD EPYC).", "r²SCAN+rVV10 points of a first look at a cluster (first steps chosen on PET-MAD-S v1.6.0, corrected to them), in the DFT code, 7 runs (115 atoms): 263 to 478 s each on 8 vCPUs (AMD EPYC).", "r²SCAN+rVV10 points of a first look at a cluster (first steps chosen on PET-OMat-S v1.0.0, corrected to them), in the DFT code, 2 runs (115 atoms): 282 to 393 s each on 8 vCPUs (AMD EPYC).", "r²SCAN+rVV10 points that relax a cluster (first steps chosen on PET-OMat-S v1.0.0, corrected to them), in the DFT code (115 atoms): 204 s on 8 vCPUs (AMD EPYC).", "r²SCAN+rVV10 points that relax a cluster, in the DFT code, 8 runs (115 atoms): 180 to 319 s each on 8 vCPUs (AMD EPYC, Intel Xeon).", "r²SCAN+rVV10 points that relax a cluster, with the search for lower states (first steps chosen on PET-OMat-S v1.0.0, corrected to them), in the DFT code (115 atoms): 2,325 s on 16 vCPUs (Intel Xeon).", "r²SCAN+rVV10 points that relax a cluster, with the search for lower states, in the DFT code, 3 runs (115 atoms): 630 to 2,192 s each on 16 vCPUs (AMD EPYC, Intel Xeon).", "PBEsol points that relax a cluster, with the search for lower states (first steps chosen on PET-OMat-S v1.0.0, corrected to them), in the DFT code (115 atoms): 209 s on 16 vCPUs (AMD EPYC).", "rev-vdW-DF2 points that relax a cluster, with the search for lower states (first steps chosen on PET-OMat-S v1.0.0, corrected to them), in the DFT code (115 atoms): 502 s on 16 vCPUs (AMD EPYC).", "r²SCAN+rVV10 single points of a cluster lifted off its slab, with the search for lower states, in the DFT code, 2 runs (3 atoms): 173 to 520 s each on 8 vCPUs (AMD EPYC, Intel Xeon).", "PBEsol points that relax a cluster, with the search for lower states, in the DFT code (115 atoms): 406 s on 16 vCPUs (Intel Xeon).", "rev-vdW-DF2 points that relax a cluster, with the search for lower states, in the DFT code (115 atoms): 284 s on 16 vCPUs (AMD EPYC)."]}